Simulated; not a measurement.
{"formula": "Y3InGe2", "space_group": "Pnma", "property": "Bader charges", "method": {"name": "r²SCAN, with Bader's analysis of the density", "program": "our DFT code", "known_error": "In our tests on over 100 crystals, our DFT code's and VASP's mean charges of an element differed by 0.01 e in the median, and by about 0.3 e at most, in perchlorates, where our DFT code's match a calculation with all the electrons."}, "notes": ["Sites are numbered by element in the order of the structure's list, and are given only where an element's atoms differ by 0.05 e or more.", "A Bader charge is not an oxidation state: in a salt it's usually smaller, and in an alloy it also counts how the atoms share the space.", "Our own script averages the atoms' charges, and gives any maximum of the density on a bond between two like atoms of a non-metal or metalloid to those atoms.", "Electrons between the atoms, as in an electride, count as an atom's unless the density has a maximum there."], "caution": "The crystal's structure or ground state is in some doubt; see the notes after the results.", "structure": {"cell": {"a": 11.904, "b": 4.267, "c": 11.765}, "sites": [["Y", "4c", 0.051, 0.25, 0.1186], ["Y", "4c", 0.1922, 0.25, 0.8119], ["Y", "4c", 0.369, 0.25, 0.0685], ["In", "4c", 0.1374, 0.25, 0.3647], ["Ge", "4c", 0.3192, 0.25, 0.5074], ["Ge", "4c", 0.4926, 0.25, 0.8164]], "relaxed_in": "r²SCAN", "starting_structure": "a guess, made by putting other elements into a known structure and scaling its cell"}, "values": {"mean_charges_e": {"Y": 1.5, "In": -0.87, "Ge": -1.81}, "charges_of_unlike_sites_e": {"Y1": 1.53, "Y2": 1.45, "Y3": 1.5, "Ge1": -1.98, "Ge2": -1.64}, "mean_basin_volumes_Å3": {"Y": 18.5, "In": 28.4, "Ge": 32.8}}, "ground_state": {"method": "r²SCAN", "program": "our DFT code", "energy_above_hull_meV_per_atom": 169, "magnetic_order": "ferromagnetic", "kind_of_order_is_decided_in_this_method": false}, "notes_on_the_results": {"notes": ["The remaining notes are on the crystal's structure and ground state.", "The magnetic order is undecided, since a rougher run with opposed spins, which are slight within the atomic spheres, ended near or below parallel spins and wasn't followed up. DFT often gives a metal weak moments that the real one lacks, so this one's may not be real."]}, "run_times": {"this_property": ["Our DFT code, r²SCAN single point with Bader charges (24 atoms, 144 k-points, spin-polarised): 1.9 min on 16 vCPUs (Intel Xeon)."]}}